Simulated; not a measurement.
{"formula": "Cs3Ta2Ni3S8", "space_group": "C2", "property": "orbital make-up of the electronic states", "method": {"name": "r²SCAN+rVV10, with Löwdin's projections of the states", "program": "our DFT code", "known_error": "In our tests on 61 crystals, our DFT code and VASP agreed within 0.05 eV on a centre and 1 point on a share nine times in ten, but another choice of orbitals often changes a share by 10 to 60% of itself, and typically moves a centre by 0.1 eV, or by 0.3 for an early metal's d and 0.7 for a metal's p."}, "notes": ["Our DFT code projects the states on free atoms' orbitals, made orthogonal by Löwdin's method, and our own script averages over energy, so counts and shares are approximate.", "A shell's centre is the mean energy of the middle 80% of its filled states, over all its element's atoms, and its marks are the means around their 10% and 90% points. Its count includes its share of the bonds, so a formally empty shell has one too.", "Energies are from the valence-band top, and states are counted down to −12 eV, or −17 for Cs 5p, Ta 5d and S 3p. A shell may have gaps between its marks, so its centre is a mean and needn't be a level. Weight in a distant band can pull a mark far out, and the centre too.", "The shares of the highest filled and the lowest empty state are means over any states that are degenerate with them. Those within 0.3 eV can differ, since a flatter band nearby can outweigh that state.", "The rest of the states lies in shells that aren't named, such as most elements' outer s, or in no orbital, as between the atoms. Most metals' empty p shells aren't projected on, so their neighbours' counts and shares take in part of that weight.", "The empty d shell of Cs isn't projected on, so the other atoms' shares take in part of that weight.", "These states are calculated without spin–orbit coupling, which would split Cs 5p and Ta 5d.", "The remaining notes are on the crystal's structure and ground state.", "r²SCAN's large moments can open a gap in a chalcogenide or pnictide of Fe, Co or Ni that is really a metal, as FeSe is, though a real gap may also be over twice as wide.", "r²SCAN+rVV10 can choose the wrong magnetic order, or give one to a crystal that really has none."], "caution": "The crystal's structure or ground state is in some doubt; see the notes after the results.", "structure": {"cell": {"a": 19.89, "b": 5.531, "c": 7.766, "beta": 99.01}, "sites": [["Cs", "2a", 0, 0, 0], ["Cs", "4c", 0.169, 0.5162, 0.1966], ["Ni", "2b", 0, 0.2795, 0.5], ["Ni", "4c", 0.1243, 0.7676, 0.6695], ["Ta", "4c", 0.1294, 0.2686, 0.6844], ["S", "4c", 0.04, 0.5111, 0.7359], ["S", "4c", 0.0867, 0.0307, 0.4485], ["S", "4c", 0.1635, 0.0049, 0.907], ["S", "4c", 0.2141, 0.527, 0.6423]], "relaxed_in": "r²SCAN+rVV10", "starting_structure": "a guess, made by putting other elements into another crystal's structure, and relaxing or resizing it with learned potentials"}, "values": {"filled_shells": {"Cs 5p": {"electrons_per_atom": 6.0, "centre_eV": -8.88, "lower_mark_eV": -9.2, "upper_mark_eV": -8.5}, "Ni 3d": {"electrons_per_atom": 8.7, "centre_eV": -2.04, "lower_mark_eV": -4.4, "upper_mark_eV": -0.7}, "Ta 5d": {"electrons_per_atom": 3.9, "centre_eV": null, "lower_mark_eV": null, "upper_mark_eV": -1.3}, "S 3p": {"electrons_per_atom": 4.7, "centre_eV": -3.67, "lower_mark_eV": -5.3, "upper_mark_eV": -1.6}}, "shares_within_0.3_eV_of_the_valence_band_top_percent": {"Ni 3d": 63, "S 3p": 26, "Ta 5d": 6, "the rest": 5}, "shares_within_0.3_eV_of_the_conduction_band_bottom_percent": {"Ni 3d": 67, "S 3p": 23, "Ta 5d": 5, "the rest": 5}, "shares_of_the_highest_filled_state_percent": {"Ni 3d": 68, "S 3p": 19, "Ta 5d": 9, "the rest": 4}, "shares_of_the_lowest_empty_state_percent": {"Ni 3d": 71, "S 3p": 16, "Ta 5d": 8, "the rest": 5}, "other_spins_edge_below_the_valence_band_top_eV": 0.43, "other_spins_edge_above_the_conduction_band_bottom_eV": 1.47, "top_and_bottom_have_opposite_spins": false}, "ground_state": {"method": "r²SCAN+rVV10", "program": "our DFT code", "energy_above_hull_meV_per_atom": 36, "magnetic_order": "ferromagnetic", "kind_of_order_is_decided_in_this_method": false}, "notes_on_the_results": {"notes": ["Part of Ta 5d lies far down, among the s bands, which pull its lower mark down to −10.0 eV, and can pull its centre too, which comes out at −3.92 eV, so neither is given as a value.", "The highest energy at which Cs 5p holds most of the states is −8.67 eV, and the next band begins 2.45 eV above that.", "The remaining notes are on the crystal's structure and ground state.", "The crystal's relaxation moved far from the starting structure.", "The magnetic order is undecided, since an order that lay near or below parallel spins in rougher runs has no final run on this structure.", "A distortion to a lower symmetry strains the crystal by up to 0.5% and shifts atoms by up to 0.03 Å, which is averaged out in the structure that is given."]}, "run_times": {"this_property": ["Our DFT code, r²SCAN+rVV10 single point with density of states (64 atoms, 36 k-points, 160-point k-mesh for the density of states, spin-polarised): 73 min on 16 vCPUs (AMD EPYC)."]}}